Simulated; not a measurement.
{"material": "R3m InSe(0001) on P6₃22 BaAl₂O₄(0001)", "family": "junctions of semiconductors and insulators", "design": {"substrate": "BaAl2O4", "film": "InSe R3m", "fit": 1}, "method": "One abrupt interface between two stoichiometric slabs in vacuum, at 0 K, with the film strained to the substrate. Indices are on the axes of each space group's standard setting. Each crystal was relaxed beforehand in r²SCAN+rVV10 in VASP. The learned potential PET-MAD ranked its faces and endings, and with D3 chose the arrangement, and but for magnetic metals and some other magnets set the film's thinning and inner displacements and each slab's far face, which DFT holds as they are. r²SCAN+rVV10 in our DFT code (PAW, 480 eV, dipole correction) relaxed up to 6 Å on each side of the interface, and the same atoms of each slab alone, for up to three pairs of endings. The values are those of the pair with the highest work of separation less the cost of its two cuts, which is the potential's less what the bare slabs gain in DFT. Band edges are those of the unstrained bulk crystals in HSE06, plus any spin–orbit shift from r²SCAN in VASP, lined up by the atoms' potentials in each slab's middle, and followed to the interface along any field there.", "check_against_measurements": {"summary": "The valence offsets were compared with published measurements on 103 pairs, whatever face was measured, and the conduction offsets on 40, many of them derived from measured gaps. They were 0.91 and 0.93 eV off (root mean square). Half of the valence offsets were within 0.38 eV, but 19 missed by over 1 eV, and the worst by 3.9 eV. Sorted afterwards, those with a face that is said to be made neutral by a partly filled plane, or with a warning of a field, did no better than predicting no change, and those with a gap of over 6 eV were about 1.2 eV off. The work and the dipole are unchecked. About a fifth of the library was added after this comparison: most of its magnets, ordered alloys and semimetals, every crystal of over 24 atoms, and those with Pr, Nd or a noble gas.", "properties": {"valence offset": {"bar": "missed, with a mean error in a change of 0.92 eV, against a bar of 0.35 and 1.76 for predicting no change", "least_change_taken_as_resolved": "0.95 eV"}, "conduction offset": {"bar": "missed, with a mean error in a change of 0.70 eV, against a bar of 0.35 and 1.42 for predicting no change", "least_change_taken_as_resolved": "0.95 eV"}}}, "known_limit": "Our DFT code often warns that a k-mesh, which is shifted off Γ, lacks the crystal's symmetry. For 107 bulk crystals with that warning, the HSE06 gaps were within 0.1 eV of VASP's. Its effect on the slabs is untested.", "warnings": ["Nothing tests how far the two crystals would react in time, or whether this interface could be grown. Other faces, endings or oxygen contents can give very different values."], "substrate": {"formula": "BaAl2O4", "space_group": "P6_322", "lattice_lengths_A": [5.183, 5.183, 8.867], "face": "(0001)", "cells_in_the_ending": 1, "outer_planes_before_relaxing": "Al, O₃ at 0.5 Å, Al at 1.0 Å, BaO at 2.7 Å", "on_the_relaxed_bare_face": "each element's outermost atom lies at a depth of 0.0 Å for Al, 0.2 Å for O and 2.4 Å for Ba", "hse06_gap_eV": 5.63, "r2scan_rvv10_gap_without_spin_orbit_coupling_eV": 4.43, "spin_orbit_coupling_included": true, "bare_ionisation_energy_eV": 7.17, "bare_electron_affinity_eV": 1.54}, "film": {"formula": "InSe", "space_group": "R3m", "lattice_lengths_A": [4.022, 4.022, 25.297], "face": "(0001)", "cells_in_the_ending": 1, "outer_planes_before_relaxing": "Se, In at 1.3 Å", "on_the_relaxed_bare_face": "each element's outermost atom lies at a depth of 0.0 Å for Se and 1.3 Å for In", "note": "The lattice lengths are the unstrained crystal's, and the bare levels the strained film's.", "hse06_gap_eV": 1.12, "r2scan_rvv10_gap_without_spin_orbit_coupling_eV": 0.8, "spin_orbit_coupling_included": true, "bare_ionisation_energy_eV": 5.63, "bare_electron_affinity_eV": 4.51}, "fit": "7 cells of InSe(0001) on 4 of BaAl₂O₄(0001), with [5-4-10] along [11-20], in 93.1 Å² and 224 atoms; the film is strained by −2.6% and −2.6% in the plane and +1.8% along its normal", "values": {"valence_offset_eV": 1.11, "conduction_offset_eV": -3.4, "work_of_separation_J_per_m2": 0.33, "shortest_distance_across_A": 2.89, "interface_dipole_eV": -0.42, "alignment": "straddling (type I), with the lower conduction edge in InSe and the higher valence edge in InSe"}, "standard_errors": {}, "definitions": {"valence_offset_eV": "The film's valence edge less the substrate's.", "conduction_offset_eV": "The film's conduction edge less the substrate's.", "work_of_separation_J_per_m2": "The energy to part the interface into two relaxed slabs, with the film still strained.", "shortest_distance_across_A": "The shortest distance between an atom of the substrate and one of the film.", "interface_dipole_eV": "How far joining raises the film's levels against the substrate's, from where a common vacuum level puts them."}, "search": ["the learned potential PET-MAD, with D3's dispersion, relaxed 64 placings of 2 pairs of endings, and has a work of separation of 0.41 J/m² for this one", "BaAl₂O₄ ends, before relaxing and in one cell of its face, in Al, O₃ at 0.5 Å, Al at 1.0 Å, BaO at 2.7 Å", "InSe ends, before relaxing and in one cell of its face, in Se, In at 1.3 Å"], "other_endings": ["in the same DFT with BaAl₂O₄ ending in BaO, Al at 1.7 Å, O₃ at 2.2 Å, Al at 2.7 Å, which ranks 0.07 J/m² behind: valence offset +1.00 eV, conduction offset −3.51 eV, dipole +0.58 eV and work of separation 0.26 J/m², with a bare ionisation energy of 6.06 eV for BaAl₂O₄ and Se–O nearest across (its joined cell's furthest atom, of O, moved 0.35 Å)"], "bonding": "shortest distance across 2.89 Å (Se–Al, the film's atom first); contacts within 1.17 times their covalent radii and 0.7 Å of both atoms' shortest: none", "structure": {"cell_A": [[10.367, 0.0, 0.0], [-5.183, 8.978, 0.0], [0.0, 0.0, 60.48]], "symbols": "Ba O Al O O O Al Ba O Al O O O Al Ba O Al O O O Al Ba O Al O O O Al Ba O Al O O O Al Ba O Al O O O Al Ba O Al O O O Al Ba O Al O O O Al Ba O Al O O O Al Ba O Al O O O Al Ba O Al O O O Al Ba O Al O O O Al Ba O Al O O O Al Ba O Al O O O Al Ba O Al O O O Al Ba O Al O O O Al Ba O Al O O O Al Ba O Al O O O Al Ba O Al O O O Al Ba O Al O O O Al Se In In Se Se In In Se Se In In Se Se In In Se Se In In Se Se In In Se Se In In Se Se In In Se Se In In Se Se In In Se Se In In Se Se In In Se Se In In Se Se In In Se Se In In Se Se In In Se Se In In Se Se In In Se Se In In Se Se In In Se Se In In Se", "substrate_atoms": 140, "positions_from_the_learned_potential_A": [[5.18, 8.98, 7.69], [2.6, 1.5, 7.43], [2.59, 1.5, 9.16], [8.68, 2.91, 9.74], [0.91, 1.58, 9.73], [0.77, 4.5, 9.74], [-0.0, 2.99, 10.22], [10.37, 0.0, 11.96], [0.0, 2.99, 11.96], [-0.0, 2.99, 13.7], [-0.77, 4.49, 14.17], [-0.91, 1.58, 14.17], [1.68, 2.91, 14.17], [2.59, 1.5, 14.65], [0.0, 0.0, 16.39], [2.59, 1.5, 16.39], [2.59, 1.5, 18.13], [-1.68, 2.91, 18.61], [0.91, 1.58, 18.61], [0.77, 4.49, 18.61], [-0.0, 2.99, 19.09], [0.0, 0.0, 20.82], [-0.0, 2.99, 20.82], [-0.0, 2.99, 22.56], [-0.77, 4.49, 23.04], [-0.91, 1.58, 23.04], [1.68, 2.91, 23.04], [2.59, 1.5, 23.54], [10.34, 0.02, 25.3], [2.59, 1.53, 25.28], [2.55, 1.52, 27.03], [8.66, 2.93, 27.34], [0.87, 1.65, 27.45], [0.71, 4.51, 27.54], [-0.08, 3.02, 27.78], [7.77, 4.49, 7.69], [0.01, 5.98, 7.43], [-0.0, 5.99, 9.16], [6.09, 7.4, 9.74], [-1.68, 6.07, 9.73], [3.36, 0.01, 9.74], [-2.59, 7.48, 10.22], [7.77, 4.49, 11.96], [-2.59, 7.48, 11.96], [-2.59, 7.48, 13.7], [1.82, 0.0, 14.17], [-3.5, 6.07, 14.17], [-0.91, 7.4, 14.17], [-0.0, 5.99, 14.65], [-2.59, 4.49, 16.39], [-0.0, 5.99, 16.39], [-0.0, 5.99, 18.13], [-4.27, 7.4, 18.61], [-1.68, 6.07, 18.61], [-1.82, 8.98, 18.61], [-2.59, 7.48, 19.09], [-2.59, 4.49, 20.82], [-2.59, 7.48, 20.82], [-2.59, 7.48, 22.56], [1.82, 0.0, 23.04], [-3.5, 6.07, 23.04], [-0.91, 7.4, 23.04], [0.0, 5.98, 23.54], [7.75, 4.48, 25.3], [0.05, 5.97, 25.28], [0.0, 6.01, 27.04], [6.08, 7.39, 27.47], [-1.7, 6.11, 27.4], [3.31, 0.01, 27.44], [-2.62, 7.5, 27.69], [-0.0, 8.98, 7.69], [7.78, 1.5, 7.43], [7.78, 1.5, 9.16], [3.5, 2.91, 9.74], [6.1, 1.58, 9.73], [5.95, 4.5, 9.74], [5.18, 2.99, 10.22], [5.18, 0.0, 11.96], [5.18, 2.99, 11.96], [5.18, 2.99, 13.7], [4.41, 4.49, 14.17], [4.27, 1.58, 14.17], [6.86, 2.91, 14.17], [7.78, 1.5, 14.65], [5.18, 0.0, 16.39], [7.78, 1.5, 16.39], [7.78, 1.5, 18.13], [3.5, 2.91, 18.61], [6.09, 1.58, 18.61], [5.95, 4.49, 18.61], [5.18, 2.99, 19.09], [5.18, 0.0, 20.82], [5.18, 2.99, 20.82], [5.18, 2.99, 22.56], [4.41, 4.49, 23.04], [4.27, 1.58, 23.04], [6.86, 2.91, 23.04], [7.78, 1.5, 23.5], [-0.0, 8.98, 25.29], [7.8, 1.48, 25.21], [7.76, 1.51, 26.94], [3.49, 2.89, 27.53], [6.07, 1.6, 27.29], [5.89, 4.46, 27.48], [5.17, 2.95, 27.76], [2.59, 4.49, 7.69], [5.19, 5.98, 7.43], [5.18, 5.99, 9.16], [0.9, 7.4, 9.74], [3.51, 6.07, 9.73], [8.54, 0.01, 9.74], [2.59, 7.48, 10.22], [2.59, 4.49, 11.96], [2.59, 7.48, 11.96], [2.59, 7.48, 13.7], [1.82, 8.98, 14.17], [1.68, 6.07, 14.17], [4.27, 7.4, 14.17], [5.18, 5.99, 14.65], [2.59, 4.49, 16.39], [5.18, 5.99, 16.39], [5.18, 5.99, 18.13], [0.91, 7.4, 18.61], [3.5, 6.07, 18.61], [3.36, 8.98, 18.61], [2.59, 7.48, 19.09], [2.59, 4.49, 20.82], [2.59, 7.48, 20.82], [2.59, 7.48, 22.56], [1.82, 8.98, 23.04], [1.68, 6.07, 23.04], [4.27, 7.4, 23.04], [5.18, 5.98, 23.54], [2.57, 4.49, 25.34], [5.19, 5.97, 25.28], [5.17, 5.97, 27.03], [0.95, 7.4, 27.48], [3.5, 6.11, 27.47], [8.53, 0.02, 27.38], [2.61, 7.52, 27.78], [-1.85, 5.27, 53.05], [0.37, 4.85, 51.73], [0.36, 4.85, 48.94], [4.07, 0.15, 47.62], [0.36, 4.85, 44.46], [-0.38, 6.98, 43.14], [-0.38, 6.99, 40.35], [0.36, 4.85, 39.03], [-0.38, 6.98, 35.88], [1.84, 6.55, 34.57], [1.19, 2.71, 31.8], [-0.38, 7.0, 30.46], [5.56, 7.84, 53.05], [-2.59, 7.41, 51.73], [-2.6, 7.41, 48.94], [1.11, 2.71, 47.62], [-2.6, 7.41, 44.46], [1.84, 0.57, 43.14], [1.85, 0.57, 40.35], [-2.6, 7.41, 39.03], [1.84, 0.57, 35.88], [4.07, 0.15, 34.55], [-1.84, 5.29, 31.78], [1.83, 0.55, 30.45], [4.82, 3.99, 53.05], [7.04, 3.57, 51.73], [7.03, 3.56, 48.94], [5.55, 7.84, 47.62], [7.03, 3.56, 44.46], [6.29, 5.7, 43.14], [6.29, 5.7, 40.35], [7.03, 3.57, 39.03], [6.29, 5.7, 35.88], [-1.86, 5.27, 34.56], [7.77, 1.42, 31.71], [6.31, 5.69, 30.46], [7.78, 1.43, 53.05], [-0.37, 1.0, 51.73], [-0.38, 1.0, 48.94], [-1.86, 5.28, 47.62], [-0.38, 1.0, 44.46], [-1.12, 3.13, 43.14], [-1.12, 3.14, 40.35], [-0.38, 1.0, 39.03], [-1.12, 3.14, 35.88], [1.11, 2.71, 34.57], [5.56, 7.81, 31.77], [-1.03, 3.13, 30.47], [1.86, 6.56, 53.05], [4.08, 6.13, 51.73], [4.07, 6.13, 48.94], [7.77, 1.43, 47.62], [4.07, 6.13, 44.46], [3.33, 8.26, 43.14], [3.33, 8.27, 40.35], [4.07, 6.13, 39.03], [3.33, 8.27, 35.88], [5.54, 7.84, 34.56], [4.78, 4.05, 31.8], [3.29, 8.19, 30.47], [1.12, 2.71, 53.05], [3.34, 2.28, 51.73], [3.33, 2.28, 48.94], [1.85, 6.56, 47.62], [3.33, 2.28, 44.46], [2.59, 4.42, 43.14], [2.59, 4.42, 40.35], [3.33, 2.28, 39.03], [2.59, 4.42, 35.88], [4.81, 3.99, 34.56], [4.05, 0.15, 31.77], [2.59, 4.42, 30.41], [4.08, 0.14, 53.05], [1.11, 8.7, 51.73], [1.11, 8.7, 48.94], [4.81, 3.99, 47.62], [1.1, 8.69, 44.46], [5.55, 1.85, 43.14], [5.55, 1.85, 40.35], [1.11, 8.7, 39.03], [5.55, 1.85, 35.88], [7.77, 1.42, 34.54], [1.81, 6.49, 31.8], [5.51, 1.92, 30.45]], "relaxed_positions_A": [[5.18, 8.98, 7.69], [2.6, 1.5, 7.43], [2.59, 1.5, 9.16], [8.68, 2.91, 9.74], [0.91, 1.58, 9.73], [0.77, 4.5, 9.74], [-0.0, 2.99, 10.22], [10.37, 0.0, 11.96], [0.0, 2.99, 11.96], [0.0, 2.99, 13.7], [-0.77, 4.49, 14.17], [-0.91, 1.58, 14.17], [1.68, 2.91, 14.17], [2.59, 1.5, 14.65], [0.0, 0.0, 16.39], [2.59, 1.5, 16.39], [2.59, 1.5, 18.13], [-1.68, 2.91, 18.61], [0.91, 1.58, 18.61], [0.77, 4.49, 18.61], [0.0, 2.99, 19.09], [0.0, 0.0, 20.82], [0.0, 2.99, 20.82], [0.0, 2.99, 22.56], [-0.77, 4.49, 23.04], [-0.91, 1.58, 23.04], [1.68, 2.91, 23.04], [2.59, 1.5, 23.53], [10.34, 0.02, 25.26], [2.58, 1.53, 25.28], [2.56, 1.51, 27.03], [8.66, 2.92, 27.35], [0.88, 1.64, 27.47], [0.72, 4.5, 27.54], [-0.06, 3.02, 27.75], [7.77, 4.49, 7.69], [0.01, 5.98, 7.43], [0.0, 5.99, 9.16], [6.09, 7.4, 9.74], [-1.68, 6.07, 9.73], [3.36, 0.01, 9.74], [-2.59, 7.48, 10.22], [7.77, 4.49, 11.96], [-2.59, 7.48, 11.96], [-2.59, 7.48, 13.7], [1.82, 0.0, 14.17], [-3.5, 6.07, 14.17], [-0.91, 7.4, 14.17], [0.0, 5.99, 14.65], [-2.59, 4.49, 16.39], [0.0, 5.99, 16.39], [0.0, 5.99, 18.13], [-4.27, 7.4, 18.61], [-1.68, 6.07, 18.61], [-1.82, 8.98, 18.61], [-2.59, 7.48, 19.09], [-2.59, 4.49, 20.82], [-2.59, 7.48, 20.82], [-2.59, 7.48, 22.56], [1.82, 0.0, 23.04], [-3.5, 6.07, 23.04], [-0.91, 7.4, 23.04], [0.0, 5.98, 23.53], [7.76, 4.48, 25.26], [0.04, 5.98, 25.28], [0.01, 6.0, 27.03], [6.09, 7.38, 27.46], [-1.69, 6.1, 27.41], [3.32, 0.0, 27.44], [-2.61, 7.49, 27.65], [-0.0, 8.98, 7.69], [7.78, 1.5, 7.43], [7.78, 1.5, 9.16], [3.5, 2.91, 9.74], [6.1, 1.58, 9.73], [5.95, 4.5, 9.74], [5.18, 2.99, 10.22], [5.18, 0.0, 11.96], [5.18, 2.99, 11.96], [5.18, 2.99, 13.7], [4.41, 4.49, 14.17], [4.27, 1.58, 14.17], [6.86, 2.91, 14.17], [7.78, 1.5, 14.65], [5.18, 0.0, 16.39], [7.78, 1.5, 16.39], [7.78, 1.5, 18.13], [3.5, 2.91, 18.61], [6.09, 1.58, 18.61], [5.95, 4.49, 18.61], [5.18, 2.99, 19.09], [5.18, 0.0, 20.82], [5.18, 2.99, 20.82], [5.18, 2.99, 22.56], [4.41, 4.49, 23.04], [4.27, 1.58, 23.04], [6.86, 2.91, 23.04], [7.78, 1.5, 23.49], [0.01, 8.98, 25.26], [7.79, 1.49, 25.21], [7.76, 1.5, 26.94], [3.5, 2.89, 27.53], [6.08, 1.59, 27.31], [5.9, 4.46, 27.49], [5.17, 2.95, 27.73], [2.59, 4.49, 7.69], [5.19, 5.98, 7.43], [5.18, 5.99, 9.16], [0.9, 7.4, 9.74], [3.51, 6.07, 9.73], [8.54, 0.01, 9.74], [2.59, 7.48, 10.22], [2.59, 4.49, 11.96], [2.59, 7.48, 11.96], [2.59, 7.48, 13.7], [1.82, 8.98, 14.17], [1.68, 6.07, 14.17], [4.27, 7.4, 14.17], [5.18, 5.99, 14.65], [2.59, 4.49, 16.39], [5.18, 5.99, 16.39], [5.18, 5.99, 18.13], [0.91, 7.4, 18.61], [3.5, 6.07, 18.61], [3.36, 8.98, 18.61], [2.59, 7.48, 19.09], [2.59, 4.49, 20.82], [2.59, 7.48, 20.82], [2.59, 7.48, 22.56], [1.82, 8.98, 23.04], [1.68, 6.07, 23.04], [4.27, 7.4, 23.04], [5.18, 5.98, 23.53], [2.58, 4.49, 25.29], [5.17, 5.96, 25.28], [5.17, 5.97, 27.03], [0.94, 7.4, 27.49], [3.5, 6.1, 27.49], [8.53, 0.01, 27.37], [2.61, 7.52, 27.75], [-1.84, 5.28, 53.06], [0.38, 4.85, 51.73], [0.37, 4.85, 48.94], [4.07, 0.15, 47.62], [0.37, 4.85, 44.47], [-0.37, 6.98, 43.14], [-0.37, 6.99, 40.36], [0.37, 4.85, 39.03], [-0.37, 6.98, 35.88], [1.84, 6.55, 34.56], [1.19, 2.72, 31.79], [-0.38, 7.0, 30.45], [5.56, 7.84, 53.06], [-2.59, 7.41, 51.73], [-2.59, 7.41, 48.94], [1.11, 2.71, 47.62], [-2.6, 7.41, 44.47], [1.85, 0.57, 43.14], [1.85, 0.57, 40.36], [-2.59, 7.41, 39.03], [1.85, 0.57, 35.88], [4.07, 0.15, 34.55], [-1.85, 5.3, 31.77], [1.83, 0.56, 30.45], [4.82, 3.99, 53.06], [7.04, 3.57, 51.73], [7.03, 3.57, 48.94], [5.55, 7.84, 47.62], [7.03, 3.56, 44.47], [6.29, 5.7, 43.14], [6.29, 5.7, 40.36], [7.03, 3.57, 39.03], [6.29, 5.7, 35.88], [-1.85, 5.27, 34.55], [7.77, 1.43, 31.72], [6.31, 5.7, 30.45], [7.78, 1.43, 53.06], [-0.36, 1.0, 51.73], [-0.37, 1.0, 48.94], [-1.85, 5.28, 47.62], [-0.37, 1.0, 44.47], [-1.11, 3.14, 43.14], [-1.11, 3.14, 40.36], [-0.37, 1.0, 39.03], [-1.11, 3.14, 35.88], [1.11, 2.71, 34.56], [5.57, 7.82, 31.77], [-1.04, 3.14, 30.47], [1.86, 6.56, 53.06], [4.08, 6.13, 51.73], [4.07, 6.13, 48.94], [7.77, 1.43, 47.62], [4.07, 6.13, 44.47], [3.33, 8.27, 43.14], [3.33, 8.27, 40.36], [4.07, 6.13, 39.03], [3.33, 8.27, 35.88], [5.55, 7.84, 34.55], [4.76, 4.05, 31.79], [3.29, 8.2, 30.47], [1.12, 2.71, 53.06], [3.34, 2.28, 51.73], [3.33, 2.28, 48.94], [1.85, 6.56, 47.62], [3.33, 2.28, 44.47], [2.59, 4.42, 43.14], [2.59, 4.42, 40.36], [3.33, 2.28, 39.03], [2.59, 4.42, 35.88], [4.81, 4.0, 34.56], [4.04, 0.14, 31.77], [2.59, 4.42, 30.38], [4.08, 0.14, 53.06], [1.12, 8.7, 51.73], [1.11, 8.7, 48.94], [4.81, 3.99, 47.62], [1.11, 8.69, 44.47], [5.55, 1.85, 43.14], [5.55, 1.86, 40.36], [1.11, 8.7, 39.03], [5.55, 1.85, 35.88], [7.77, 1.43, 34.54], [1.82, 6.48, 31.8], [5.51, 1.91, 30.46]], "largest_force_eV_per_A": 0.065}, "run_times": ["structure search with the learned potential PET-MAD and D3 (224 atoms): 389 s on 16 vCPUs (Intel Xeon).", "r²SCAN+rVV10 potentials and edges of a bulk crystal in our DFT code, 2 runs (4 to 14 atoms): 6 to 8 s each on 16 vCPUs (AMD EPYC, Intel Xeon).", "HSE06 band edges of a bulk crystal in our DFT code, 2 runs (4 to 14 atoms): 11 to 13 s each on 16 vCPUs (AMD EPYC).", "r²SCAN+rVV10 relaxation of a slab in our DFT code, 5 runs (84 to 224 atoms): 34 to 992 s each on 16 vCPUs (AMD EPYC).", "r²SCAN+rVV10 single point of a slab in our DFT code, 2 runs (224 atoms): 475 to 1,150 s each on 60 vCPUs (AMD EPYC, Intel Xeon).", "r²SCAN+rVV10 single point of a slab in our DFT code, 3 runs (84 to 140 atoms): 86 to 190 s each on 16 vCPUs (AMD EPYC)."]}